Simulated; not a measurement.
{"property": "cleavage with guests", "host": "Ir", "host_structure": "fcc", "plane": "(1 1 1)", "guest": "Mn on Ir sites", "coverage": "3.91 per nm², which is 1 in 4 of the plane's own cells", "series": ["The cleavage of fcc Ir on (1 1 1), with guests on Ir sites, 1 in 4 cells", "The cleavage of fcc Ir on (1 1 1), with Mn on Ir sites"], "definition": "The guests lie in an ordered sheet at the cut. The work of separation is the energy to part the crystal at a cut, per unit area, and so is the sum of the two new faces' energies. The rigid one moves the two sides apart with no atom relaxed, and the traction is its slope with the opening. The relaxed work's change for each guest is the guest's energy on the new face less that in the crystal, which is the segregation energy in Rice and Wang's theory of embrittlement. A negative one weakens the crystal. The number of guests is fixed, as in a fast fracture, and every cell is neutral. The relaxed work takes them from their lowest form in the crystal to their lowest on a face, and the rigid one parts the crystal as it has relaxed around them. The rigid values are those of one cut. The cut one layer further along, or one that leaves the guests on the other half, can be weaker. Other defects of the same atoms in the crystal, such as an interstitial guest beside a vacancy, weren't searched, and may be lower. The z axis is the plane's normal, so a slab's upper face is (1 1 1).", "method": "r²SCAN in VASP 6.6.1 (a patched build), on 28 sites that are 15.5 Å thick, in a cell of 5.44 × 5.44 Å at 60°, with about 12.5 Å of vacuum once they're apart. The learned potential PET-MAD ranked the plane's cuts, of which r²SCAN's lowest was taken, and searched the clean faces for a reconstruction in this cell. It then relaxed the guest from the faces' outermost Ir sites, and from each sort of Ir site in the crystal, in 22 relaxations. r²SCAN relaxed the lowest forms, and every value and structure here is DFT's. In the crystal the plane's lattice and the cell's lean were held, and its height relaxed on the coarser mesh, so the traction at no opening isn't quite zero. The guest started from 10.5 and 3.5 μB, which VASP spreads over all its valence electrons, so that its d shell gets under half. In the guest's relaxations, the host's own atoms were given moments only on a face whose clean form has some. Proposed forms in which a layer peels off, or a whole dense plane of a clean face slides onto other sites, were left out, since in a metastable crystal they begin another phase. The slab's middle, with 4 of its atoms, was held as in the crystal. The rest was relaxed on 25 k-points, and the energy is on 75 k-points, with Methfessel–Paxton smearing of 0.16 eV and, where its faces differ, a dipole correction. A relaxation had that only if the slab has a gap and its two vacuum levels differ by over 1 eV. The closed cell has the same points in the plane, and its cut was opened by lengthening its third vector, with fewer points along that as it opens, which can move the curve's tail by up to 3% of the work. All values are from plane waves to 600 eV and the PAW datasets Ir_sv_GW and Mn_sv_GW. Stresses were corrected for the basis's Pulay stress. Moments, parallel on each face, were tried on any d elements among the atoms that lose bonds. A magnetic state is given if it's over 4 meV lower, so where moments are just setting in, a traction can be too high by a few per cent of the peak. PBEsol, RPBE and r²SCAN+rVV10 repeated the key energies, and the traction at r²SCAN's peak, as single points on its structures, strained to their own lattices, but for r²SCAN+rVV10, which is on r²SCAN's. The other functionals had the starting moments of r²SCAN's magnetic states, and tried no others. Bader's charges are from critic2. Neighbours are listed out to 3.32 Å, or to 1.22 times the nearest one's distance if that is more, and gaps are those on the k-mesh. There is no spin–orbit coupling, zero-point motion or temperature.", "known_errors": "On the cases calculated so far, the main method missed its check against published measurements, most of them taken from abstracts or at second hand: against solutes' measured enthalpies of segregation to elements' surfaces, the sign was right in 63 of 69. The size was off by 85% (0.33 eV) at the median of 30, and typically 1.7 times the measured one, and the order was right in 87% of the pairs whose measurements differ by over 30%. In a few tests, a finer k-mesh, a thicker slab or single points in a second code, our DFT code, moved a guest's change in the relaxed work by about 0.01 eV, or under 1% of its cell's work. A harder search of 9 random cases moved none by over 0.01 eV. Those forms are included, but a face, or a guest on a site, may have a lower one too. The changes in the rigid work and the traction depend far more on the guest's form, and on how it lies to the cut: with N in AlN, two equally low forms give the first as 0.0 and −1.0 eV. ", "change_in_the_relaxed_work_eV_per_guest": {"r2SCAN": -0.12, "PBEsol": 0.17, "RPBE": 0.04, "r2SCAN+rVV10": -0.18}, "agreement_on_that_change": "The methods disagree on the sign. They span 0.35 eV, or 275% of their mean size.", "change_in_the_relaxed_work_percent": {"r2SCAN": -1.5, "PBEsol": 2.0, "RPBE": 0.6, "r2SCAN+rVV10": -1.9}, "change_in_the_rigid_work_eV_per_guest": {"r2SCAN": -0.04, "PBEsol": 0.17, "RPBE": 0.08, "r2SCAN+rVV10": -0.1}, "change_in_the_peak_traction_percent": {"r2SCAN": -4.8, "PBEsol": -2.4, "RPBE": -3.8, "r2SCAN+rVV10": -4.9}, "agreement_on_the_traction's_change": "The methods agree on the sign. They span 2.5 percentage points, or 63% of their mean size.", "relaxed_work_of_separation_J_per_m2": {"with_guests": {"r2SCAN": 4.96, "PBEsol": 5.43, "RPBE": 4.18, "r2SCAN+rVV10": 5.79}, "clean": {"r2SCAN": 5.04, "PBEsol": 5.33, "RPBE": 4.15, "r2SCAN+rVV10": 5.9}}, "peak_traction_GPa": {"with_guests": {"r2SCAN": 40.4, "PBEsol": 43.7, "RPBE": 35.9, "r2SCAN+rVV10": 42.9}, "clean": {"r2SCAN": 42.5, "PBEsol": 44.7, "RPBE": 37.3, "r2SCAN+rVV10": 45.1}}, "cut": {"bonds_broken_in_the_cell": "12 Ir–Ir of 2.72 Å", "outermost_atoms": "4 Ir on both faces", "gap_between_its_atomic_planes_ang": 2.22}, "perfect_crystal_r2SCAN": {"space_group": "Fm-3m (225)", "conventional_cell_to_which_the_indices_refer": {"a_ang": 3.843}, "atoms": [{"element": "Ir", "neighbours_ang": "12 Ir at 2.718", "bader_charge_e": 0.0}]}, "guest_in_the_crystal_r2SCAN": {"distance_from_the_cut's_middle_ang": 1.11, "neighbours_ang": "12 Ir at 2.716", "bader_charge_e": 1.04, "moment_muB": 3.53, "expansion_along_the_normal_on_the_coarser_mesh_ang": 0.01, "that_on_the_finer_mesh_estimated_from_its_remaining_stress_ang": -0.01, "starts_on_the_coarser_mesh": [{"start": "one of the search's, from 10.5 μB on the guest", "ended": "as the one given"}, {"start": "one of the search's, from 3.5 μB on the guest", "energy_eV": 0.0}], "structure": {"cell_ang": [[5.435, 0.0, 0.0], [2.718, 4.707, 0.0], [-2.718, -1.569, 15.542]], "atoms_ang": ["Ir 1.359 0.785 1.086", "Ir 2.718 1.569 3.324", "Ir 4.077 2.354 5.548", "Ir 5.436 3.138 7.774", "Ir 6.794 3.923 9.978", "Ir 8.150 4.705 12.219", "Ir 2.715 3.140 1.103", "Ir 4.077 3.922 3.324", "Ir 5.436 4.707 5.547", "Ir 6.794 5.492 7.774", "Ir 8.154 6.276 9.997", "Ir 9.512 7.064 12.219", "Ir 10.871 7.845 14.432", "Ir 4.077 0.781 1.103", "Ir 5.435 1.569 3.324", "Ir 6.794 2.354 5.547", "Ir 8.153 3.138 7.774", "Ir 9.512 3.923 9.997", "Ir 10.874 4.705 12.219", "Ir 12.230 5.492 14.432", "Ir 5.439 3.140 1.103", "Ir 6.794 3.923 3.344", "Ir 8.153 4.707 5.547", "Ir 9.512 5.492 7.774", "Ir 10.870 6.276 9.997", "Ir 12.230 7.061 12.236", "Ir 13.589 7.845 14.432", "Mn 9.512 5.492 14.432"]}}, "guest_on_a_face_r2SCAN": {"face": "upper", "height_over_the_host's_outermost_atom_ang": 0.2, "neighbours_ang": "6 Ir at 2.725, 3 Ir at 2.835", "bader_charge_e": 0.99, "moment_muB": 3.86, "work_function_eV": {"upper_face": 5.26, "lower_face": 5.52}, "moment_muB_per_cell": 3.28, "starts_on_the_coarser_mesh": [{"start": "one of the search's, from 10.5 μB on the guest", "ended": "as the one given"}, {"start": "one of the search's, from 3.5 μB on the guest", "energy_eV": 0.0}], "structure": {"cell_ang": [[5.435, 0.0, 0.0], [2.718, 4.707, 0.0], [0.0, 0.0, 25.8]], "atoms_ang": ["Ir 1.359 0.784 6.302", "Ir 2.719 1.569 8.463", "Ir 4.077 2.353 10.682", "Ir 5.436 3.138 12.907", "Ir 6.795 3.922 15.109", "Ir 8.159 4.710 17.343", "Ir 2.720 3.137 6.303", "Ir 4.077 3.921 8.463", "Ir 5.436 4.707 10.675", "Ir 6.795 5.491 12.907", "Ir 8.155 6.275 15.138", "Ir 9.513 7.055 17.343", "Ir 10.882 7.839 19.505", "Ir 4.077 0.785 6.303", "Ir 5.435 1.569 8.463", "Ir 6.795 2.353 10.675", "Ir 8.154 3.138 12.907", "Ir 9.513 3.924 15.138", "Ir 10.866 4.710 17.343", "Ir 12.230 5.503 19.505", "Ir 5.435 3.137 6.303", "Ir 6.795 3.922 8.467", "Ir 8.154 4.707 10.675", "Ir 9.513 5.491 12.907", "Ir 10.870 6.275 15.138", "Ir 12.230 7.060 17.370", "Ir 13.579 7.839 19.505", "Mn 9.513 5.491 19.709"]}}, "clean_slab_r2SCAN": {"work_function_eV": 5.52, "largest_move_from_the_crystal's_sites_ang": 0.06}, "rigid_opening_with_guests_r2SCAN": {"columns": ["opening_ang", "energy_J_per_m2", "traction_GPa", "largest_moment_muB"], "rows": ["0 | 0.0 | 0.36 | 3.53", "0.25 | 0.518 | 34.4 | 3.67", "0.45 | 1.288 | 40.4 | 3.72", "0.65 | 2.078 | 37.7 | 3.76", "0.9 | 2.931 | 30.2 | 3.77", "1.4 | 4.059 | 15.8 | 3.78", "2.2 | 4.792 | 4.64 | 3.78", "apart | 5.09 | – | 3.77"]}, "rigid_opening_clean_r2SCAN": {"columns": ["opening_ang", "energy_J_per_m2", "traction_GPa"], "rows": ["0 | 0.0 | 0.13", "0.25 | 0.559 | 36.9", "0.45 | 1.374 | 42.5", "0.65 | 2.193 | 38.8", "0.9 | 3.059 | 30.3", "1.4 | 4.162 | 15.0", "2.2 | 4.844 | 4.21", "apart | 5.117 | –"]}, "run_times": ["r²SCAN relaxation of the crystal, in VASP (1 atoms): 229 s on 16 vCPUs (AMD EPYC).", "a search of cuts and their faces on the learned potential PET-MAD (7 atoms): 72 s on 16 vCPUs (Intel Xeon).", "r²SCAN relaxation of a slab, in VASP (7 atoms): 129 s on 16 vCPUs (AMD EPYC).", "r²SCAN trial of moments, in VASP (7 atoms): 237 s on 16 vCPUs (Intel Xeon).", "r²SCAN relaxation of a slab, from a shake, in VASP (7 atoms): 463 s on 16 vCPUs (Intel Xeon).", "a search of faces in a wider cell on the learned potential PET-MAD (28 atoms): 228 s on 16 vCPUs (AMD EPYC).", "r²SCAN relaxation of a slab, in VASP, 3 runs (28 atoms): 318 to 2,995 s each on 32 vCPUs (AMD EPYC).", "r²SCAN trial of moments, in VASP (28 atoms): 802 s on 32 vCPUs (AMD EPYC).", "r²SCAN relaxation of a slab, from a shake, in VASP (28 atoms): 2,228 s on 32 vCPUs (AMD EPYC).", "a search of a guest's sites on the learned potential PET-MAD (28 atoms): 83 s on 16 vCPUs (AMD EPYC).", "r²SCAN single point of the closed cell, in VASP, 3 runs (28 atoms): 291 to 2,187 s each on 32 vCPUs (AMD EPYC).", "r²SCAN single point of a slab, in VASP, 6 runs (28 atoms): 867 to 14,451 s each on 32 vCPUs (AMD EPYC, Intel Xeon).", "r²SCAN single point of a partly opened cut, in VASP, 13 runs (28 atoms): 610 to 17,196 s each on 32 vCPUs (AMD EPYC, Intel Xeon).", "PBEsol relaxation of the crystal, in VASP (1 atoms): 30 s on 16 vCPUs (AMD EPYC).", "PBEsol single point of the closed cell, in VASP, 2 runs (28 atoms): 295 to 1,141 s each on 32 vCPUs (AMD EPYC).", "PBEsol single point of a slab, in VASP, 4 runs (28 atoms): 320 to 1,960 s each on 32 vCPUs (AMD EPYC, Intel Xeon).", "PBEsol single point of a partly opened cut, in VASP, 2 runs (28 atoms): 283 to 1,083 s each on 32 vCPUs (Intel Xeon).", "RPBE relaxation of the crystal, in VASP (1 atoms): 33 s on 16 vCPUs (AMD EPYC).", "RPBE single point of the closed cell, in VASP, 2 runs (28 atoms): 279 to 762 s each on 32 vCPUs (AMD EPYC, Intel Xeon).", "RPBE single point of a slab, in VASP, 6 runs (28 atoms): 313 to 3,309 s each on 32 vCPUs (AMD EPYC, Intel Xeon).", "RPBE single point of a partly opened cut, in VASP, 2 runs (28 atoms): 412 to 1,074 s each on 32 vCPUs (AMD EPYC).", "r²SCAN+rVV10 single point of the closed cell, in VASP, 2 runs (28 atoms): 389 to 2,146 s each on 32 vCPUs (Intel Xeon).", "r²SCAN+rVV10 single point of a slab, in VASP, 6 runs (28 atoms): 949 to 5,385 s each on 32 vCPUs (AMD EPYC, Intel Xeon).", "r²SCAN+rVV10 single point of a partly opened cut, in VASP, 2 runs (28 atoms): 936 to 2,466 s each on 32 vCPUs (AMD EPYC, Intel Xeon).", "r²SCAN relaxation of the crystal with its guest, in VASP, 2 runs (28 atoms): 1,602 to 7,723 s each on 32 vCPUs (AMD EPYC)."]}